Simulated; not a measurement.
{"material": "Pm-3m LaCd(111) on R-3c CaCO₃(10-14)", "family": "metals on semiconductors and insulators", "design": {"substrate": "CaCO3", "film": "LaCd", "fit": 1}, "method": "One abrupt interface between two stoichiometric slabs in vacuum, at 0 K, with the film strained to the substrate. Indices are on the axes of each space group's standard setting. Each crystal was relaxed beforehand in r²SCAN+rVV10 in VASP. The learned potential PET-MAD ranked its faces and endings, and with D3 chose the arrangement, and but for magnetic metals and some other magnets set the film's thinning and inner displacements and each slab's far face, which DFT holds as they are. r²SCAN+rVV10 in our DFT code (PAW, 480 eV, dipole correction) relaxed up to 6 Å on each side of the interface, and the same atoms of each slab alone, for up to three pairs of endings. The values are those of the pair with the highest work of separation less the cost of its two cuts, which is the potential's less what the bare slabs gain in DFT. Band edges are those of the unstrained bulk crystals in HSE06, plus any spin–orbit shift from r²SCAN in VASP, lined up by the atoms' potentials in each slab's middle, and followed to the interface along any field there.", "check_against_measurements": {"summary": "The barriers were compared with published measurements on 249 pairs, whatever face was measured and with a pair's two barriers related by its measured gap, and were 0.45 eV off for electrons and 0.53 for holes (root mean square), with the largest misses on wide gaps. Their differences between two substrates under one metal beat predicting none, though for electrons only narrowly without the gaps of over 5 eV, but those between two metals on one substrate didn't: they were 0.44 eV off against 0.38, though 70% of those measured at 0.2 eV or more had the right sign. The works were compared with those of 62 pairs, mostly from liquid drops on ceramics or glass and then raised by 28% (the median by which the solid metals' calculated surface energies exceed their liquids' measured surface tensions), and were 0.76 J/m² too high on average, most of all on nitrides, SiC and diamond, and their differences were worse than predicting none (1.04 against 0.54 J/m²). The dipole is unchecked. Where two metals' barriers were calculated to differ by 0.65 eV or more, the measured difference was typically a third of that, so a ranking of metals is the calculation's, and may not hold in real contacts. The 25 electron barriers that were calculated at 0.6 eV or less, with 1.5 eV or more for holes, were 0.5 eV too low on average. About a fifth of the library was added after this comparison: most of its magnets, ordered alloys and semimetals, every crystal of over 24 atoms, and those with Pr, Nd or a noble gas. Eleven electron barriers with those metals, seven of them Cr's, were then 0.77 eV off, or 0.43 without Cr on BN, which was 2.2 eV too low. Three more were stopped unfinished.", "properties": {"electron barrier": {"bar": "missed, with an error in a change of substrate of 0.63 eV, against a bar of 0.40 and 1.31 for predicting no change", "least_change_taken_as_resolved": "0.65 eV"}, "hole barrier": {"bar": "missed, with an error in a change of substrate of 0.80 eV, against a bar of 0.40 and 1.71 for predicting no change", "least_change_taken_as_resolved": "0.8 eV"}}, "failed": {"a barrier's change between two metals on one substrate": "an error of 0.44 eV, against a bar of 0.40 and 0.38 for predicting no change", "work of separation": "an error in a change of 1.04 J/m², against a bar of 0.45 and 0.54 for predicting no change"}}, "known_limit": "Against measurements of liquid metals on crystals with a gap, this method's works of separation did worse than predicting no change. They are those of ideal, clean faces, and can be many times the measured ones, above all on diamond, SiC and nitrides. Our DFT code often warns that a k-mesh, which is shifted off Γ, lacks the crystal's symmetry. For 107 bulk crystals with that warning, the HSE06 gaps were within 0.1 eV of VASP's. Its effect on the slabs is untested.", "warnings": ["Nothing tests how far the two crystals would react in time, or whether this interface could be grown. Other faces, endings or oxygen contents can give very different values."], "substrate": {"formula": "CaCO3", "space_group": "R-3c", "lattice_lengths_A": [5.006, 5.006, 16.782], "face": "(10-14)", "cells_in_the_ending": 1, "outer_planes_before_relaxing": "O₂, Ca₂C₂O₂ at 0.8 Å, O₂ at 1.6 Å", "on_the_relaxed_bare_face": "each element's outermost atom lies at a depth of 0.0 Å for O, 0.7 Å for C and 0.8 Å for Ca", "hse06_gap_eV": 7.13, "r2scan_rvv10_gap_without_spin_orbit_coupling_eV": 5.76, "spin_orbit_coupling_included": false, "bare_ionisation_energy_eV": 7.49, "bare_electron_affinity_eV": 0.36}, "film": {"formula": "LaCd", "space_group": "Pm-3m", "lattice_lengths_A": [3.905, 3.905, 3.905], "face": "(111)", "cells_in_the_ending": 1, "outer_planes_before_relaxing": "La, Cd at 1.1 Å, La at 2.3 Å", "on_the_relaxed_bare_face": "each element's outermost atom lies at a depth of 0.0 Å for La and 0.8 Å for Cd", "note": "The lattice lengths are the unstrained crystal's, and the bare levels the strained film's.", "bare_work_function_eV": 2.55}, "fit": "3 cells of LaCd(111) on 2 of CaCO₃(10-14), with [11-2] along [3-2-1-1], in 80.5 Å² and 156 atoms; the film is strained by +4.7% and −2.9% in the plane and −0.6% along its normal", "values": {"electron_barrier_eV": 1.96, "hole_barrier_eV": 5.17, "work_of_separation_J_per_m2": 0.84, "shortest_distance_across_A": 2.51, "interface_dipole_eV": 0.23}, "standard_errors": {}, "definitions": {"electron_barrier_eV": "The substrate's conduction edge less the Fermi level.", "hole_barrier_eV": "The Fermi level less the substrate's valence edge.", "work_of_separation_J_per_m2": "The energy to part the interface into two relaxed slabs, with the film still strained.", "shortest_distance_across_A": "The shortest distance between an atom of the substrate and one of the film.", "interface_dipole_eV": "How far joining raises the film's levels against the substrate's, from where a common vacuum level puts them."}, "search": ["the learned potential PET-MAD, with D3's dispersion, relaxed 32 placings of 2 pairs of endings, and has a work of separation of 0.94 J/m² for this one", "CaCO₃ ends, before relaxing and in one cell of its face, in O₂, Ca₂C₂O₂ at 0.8 Å, O₂ at 1.6 Å", "LaCd ends, before relaxing and in one cell of its face, in La, Cd at 1.1 Å, La at 2.3 Å"], "other_endings": ["in the same DFT with LaCd ending in Cd, La at 1.1 Å, Cd at 2.3 Å, which ranks 0.16 J/m² behind: electron barrier 2.33 eV, hole barrier 4.81 eV, dipole +0.85 eV and work of separation 0.69 J/m², with a bare work function of 3.54 eV for LaCd and La–O nearest across (its joined cell's furthest atom, of O, moved 0.88 Å)"], "bonding": "shortest distance across 2.51 Å (La–O, the film's atom first); contacts within 1.17 times their covalent radii and 0.7 Å of both atoms' shortest: La–O 7.4 per nm² at 2.51–3.00 Å, La–C 3.7 per nm² at 2.93–3.14 Å, Cd–Ca 1.2 per nm² at 3.62 Å", "structure": {"cell_A": [[5.006, 8.044, 0.0], [-5.006, 8.044, 0.0], [0.0, 0.0, 44.8]], "symbols": "O O Ca Ca C C O O O O O O Ca Ca C C O O O O O O Ca Ca C C O O O O O O Ca Ca C C O O O O O O Ca Ca C C O O O O O O Ca Ca C C O O O O O O Ca Ca C C O O O O O O Ca Ca C C O O O O O O Ca Ca C C O O O O O O Ca Ca C C O O O O O O Ca Ca C C O O O O O O Ca Ca C C O O O O Cd La Cd La Cd La Cd La Cd La Cd La Cd La Cd La Cd La Cd La Cd La Cd La Cd La Cd La Cd La Cd La Cd La Cd La", "substrate_atoms": 120, "positions_from_the_learned_potential_A": [[-0.82, 9.86, 7.15], [0.81, 5.83, 7.16], [2.48, 4.45, 7.91], [-2.49, 8.47, 7.9], [0.02, 6.56, 7.83], [-0.04, 2.53, 7.83], [3.74, 6.44, 7.73], [1.25, 2.42, 7.73], [0.5, 7.47, 8.62], [-0.51, 11.49, 8.63], [1.89, 4.85, 10.1], [-1.89, 8.87, 10.1], [0.0, 7.7, 10.88], [-0.01, 3.68, 10.88], [-2.51, 9.69, 10.88], [2.51, 5.67, 10.88], [-3.8, 9.72, 10.89], [-1.22, 13.74, 10.89], [-1.84, 10.47, 11.65], [1.84, 6.45, 11.65], [4.36, 7.95, 13.12], [0.65, 3.93, 13.12], [-2.5, 10.76, 13.9], [2.5, 6.74, 13.9], [0.0, 4.73, 13.9], [0.0, 0.71, 13.9], [-1.29, 12.77, 13.9], [-3.72, 8.75, 13.9], [0.65, 5.53, 14.68], [-0.65, 9.56, 14.68], [1.86, 3.02, 16.14], [3.15, 7.04, 16.14], [0.0, 5.84, 16.92], [0.0, 1.81, 16.92], [2.5, 7.85, 16.92], [-2.5, 11.87, 16.92], [1.21, 7.85, 16.92], [-1.21, 11.87, 16.92], [-1.86, 8.65, 17.69], [1.86, 4.63, 17.69], [-0.64, 14.2, 19.3], [0.81, 2.13, 19.24], [-2.37, 8.87, 19.89], [2.49, 4.85, 19.88], [0.09, 2.87, 20.01], [0.14, 6.91, 20.08], [-1.16, 10.94, 20.41], [1.43, 6.91, 20.17], [0.67, 3.64, 20.87], [4.48, 7.77, 20.85], [-2.68, 8.77, 22.3], [2.94, 5.1, 22.23], [-0.06, 4.09, 23.04], [-4.89, 8.11, 23.1], [2.5, 6.02, 22.99], [-2.56, 9.76, 23.08], [1.24, 6.14, 23.25], [-1.4, 10.15, 23.49], [3.31, 6.82, 23.6], [1.39, 2.28, 23.57], [-0.82, 1.81, 7.15], [0.81, 13.87, 7.16], [-2.53, 4.45, 7.91], [2.52, 8.47, 7.9], [0.02, 14.6, 7.83], [-0.04, 10.58, 7.83], [-1.26, 6.44, 7.73], [1.25, 10.46, 7.73], [-4.5, 7.47, 8.62], [-0.51, 3.44, 8.63], [1.89, 12.9, 10.1], [3.11, 8.87, 10.1], [0.0, 15.75, 10.88], [-0.01, 11.73, 10.88], [2.49, 9.69, 10.88], [-2.5, 5.67, 10.88], [1.21, 9.72, 10.89], [-1.22, 5.7, 10.89], [3.16, 10.47, 11.65], [-3.17, 6.45, 11.65], [-0.65, 7.95, 13.12], [0.65, 11.97, 13.12], [2.5, 10.76, 13.9], [-2.5, 6.74, 13.9], [0.0, 12.77, 13.9], [0.0, 8.75, 13.9], [-1.29, 4.73, 13.9], [1.29, 8.75, 13.9], [0.65, 13.58, 14.68], [-0.65, 1.51, 14.68], [1.86, 11.06, 16.14], [-1.86, 7.04, 16.14], [0.0, 13.88, 16.92], [0.0, 9.86, 16.92], [-2.5, 7.85, 16.92], [2.5, 11.87, 16.92], [-3.79, 7.85, 16.92], [-1.21, 3.82, 16.92], [3.15, 8.65, 17.69], [1.86, 12.67, 17.69], [-0.44, 6.14, 19.23], [0.48, 9.97, 19.23], [2.57, 8.93, 19.97], [-2.36, 4.92, 19.75], [0.09, 10.86, 20.04], [0.06, 14.98, 20.04], [-1.19, 2.85, 19.92], [-3.66, 6.92, 19.98], [0.91, 11.68, 20.59], [-0.55, 7.67, 20.84], [1.55, 9.45, 22.45], [-1.91, 5.18, 21.92], [-0.08, 11.92, 22.61], [-0.22, 8.03, 23.09], [-2.46, 5.74, 22.91], [2.39, 10.23, 23.04], [1.27, 13.91, 23.06], [3.65, 10.05, 22.94], [-1.66, 6.11, 23.88], [1.93, 11.27, 23.68], [-1.83, 7.35, 37.65], [-0.03, 15.4, 36.78], [-3.29, 10.04, 35.91], [-1.6, 7.36, 34.53], [0.12, 15.4, 33.5], [-3.16, 10.04, 32.4], [-1.49, 7.36, 31.28], [0.25, 15.34, 30.15], [-3.08, 9.97, 29.09], [-1.24, 7.4, 28.0], [-4.41, 7.52, 26.78], [-2.62, 10.34, 25.95], [3.18, 10.03, 37.65], [-0.03, 10.04, 36.78], [1.72, 12.72, 35.91], [3.41, 10.04, 34.53], [0.12, 10.04, 33.5], [1.84, 12.72, 32.4], [3.51, 10.04, 31.28], [0.24, 10.07, 30.12], [-2.84, 4.65, 28.98], [3.74, 9.94, 27.96], [0.61, 9.79, 26.75], [-2.89, 4.79, 25.66], [-1.83, 12.72, 37.65], [-0.03, 4.67, 36.78], [1.72, 7.36, 35.91], [-1.6, 12.72, 34.53], [0.12, 4.68, 33.5], [1.84, 7.36, 32.4], [-1.49, 12.72, 31.28], [0.34, 4.67, 30.13], [1.99, 7.4, 29.07], [-1.12, 12.7, 28.05], [0.23, 4.56, 26.83], [2.29, 6.88, 25.88]], "relaxed_positions_A": [[-0.82, 9.86, 7.15], [0.81, 5.83, 7.16], [2.48, 4.45, 7.91], [-2.49, 8.47, 7.9], [0.02, 6.56, 7.83], [-0.04, 2.53, 7.83], [3.74, 6.44, 7.73], [1.25, 2.42, 7.73], [0.5, 7.47, 8.62], [-0.51, 11.49, 8.63], [1.89, 4.85, 10.1], [-1.89, 8.87, 10.1], [0.0, 7.7, 10.88], [-0.01, 3.68, 10.88], [-2.51, 9.69, 10.88], [2.51, 5.67, 10.88], [-3.8, 9.72, 10.89], [-1.22, 13.74, 10.89], [-1.84, 10.47, 11.65], [1.84, 6.45, 11.65], [4.36, 7.95, 13.12], [0.65, 3.93, 13.12], [-2.5, 10.76, 13.9], [2.5, 6.74, 13.9], [0.0, 4.73, 13.9], [0.0, 0.71, 13.9], [-1.29, 12.77, 13.9], [-3.72, 8.75, 13.9], [0.65, 5.53, 14.68], [-0.65, 9.56, 14.68], [1.86, 3.02, 16.14], [3.15, 7.04, 16.14], [0.0, 5.84, 16.92], [0.0, 1.81, 16.92], [2.5, 7.85, 16.92], [-2.5, 11.87, 16.92], [1.21, 7.85, 16.92], [-1.21, 11.87, 16.92], [-1.86, 8.65, 17.69], [1.86, 4.63, 17.69], [-0.68, 14.17, 19.18], [0.78, 2.12, 19.17], [-2.43, 8.81, 19.9], [2.52, 4.82, 19.93], [0.06, 2.87, 19.94], [0.12, 6.95, 19.97], [-1.23, 10.85, 20.07], [1.4, 6.87, 19.98], [0.63, 3.65, 20.79], [4.47, 7.71, 20.76], [-2.71, 8.7, 22.22], [3.06, 5.08, 22.19], [-0.15, 4.05, 23.03], [-4.88, 8.1, 23.07], [2.5, 6.01, 22.87], [-2.58, 9.76, 22.94], [1.22, 6.06, 23.01], [-1.4, 10.13, 23.31], [3.22, 6.91, 23.46], [1.39, 2.3, 23.42], [-0.82, 1.81, 7.15], [0.81, 13.87, 7.16], [-2.53, 4.45, 7.91], [2.52, 8.47, 7.9], [0.02, 14.6, 7.83], [-0.04, 10.58, 7.83], [-1.26, 6.44, 7.73], [1.25, 10.46, 7.73], [-4.5, 7.47, 8.62], [-0.51, 3.44, 8.63], [1.89, 12.9, 10.1], [3.11, 8.87, 10.1], [0.0, 15.75, 10.88], [-0.01, 11.73, 10.88], [2.49, 9.69, 10.88], [-2.5, 5.67, 10.88], [1.21, 9.72, 10.89], [-1.22, 5.7, 10.89], [3.16, 10.47, 11.65], [-3.17, 6.45, 11.65], [-0.65, 7.95, 13.12], [0.65, 11.97, 13.12], [2.5, 10.76, 13.9], [-2.5, 6.74, 13.9], [0.0, 12.77, 13.9], [0.0, 8.75, 13.9], [-1.29, 4.73, 13.9], [1.29, 8.75, 13.9], [0.65, 13.58, 14.68], [-0.65, 1.51, 14.68], [1.86, 11.06, 16.14], [-1.86, 7.04, 16.14], [0.0, 13.88, 16.92], [0.0, 9.86, 16.92], [-2.5, 7.85, 16.92], [2.5, 11.87, 16.92], [-3.79, 7.85, 16.92], [-1.21, 3.82, 16.92], [3.15, 8.65, 17.69], [1.86, 12.67, 17.69], [-0.57, 6.2, 19.17], [0.69, 10.13, 19.17], [2.55, 8.93, 20.1], [-2.43, 4.88, 19.79], [0.05, 10.92, 19.96], [0.03, 14.94, 19.93], [-1.22, 2.85, 19.82], [-3.7, 6.86, 19.84], [0.69, 11.8, 20.66], [-0.46, 7.78, 20.75], [1.51, 9.56, 22.38], [-1.85, 5.33, 21.86], [-0.0, 11.96, 22.88], [-0.18, 8.01, 23.1], [-2.4, 5.83, 22.9], [2.47, 10.26, 22.87], [1.33, 13.96, 23.06], [3.69, 9.95, 22.64], [-1.6, 6.16, 23.87], [2.21, 11.34, 23.55], [-1.69, 7.39, 37.58], [0.1, 15.43, 36.71], [-3.16, 10.07, 35.84], [-1.47, 7.39, 34.46], [0.25, 15.44, 33.43], [-3.03, 10.07, 32.33], [-1.36, 7.39, 31.21], [0.43, 15.4, 30.01], [-2.95, 10.04, 29.01], [-1.11, 7.48, 27.81], [-4.3, 7.65, 26.62], [-2.59, 10.38, 25.8], [3.31, 10.07, 37.58], [0.1, 10.07, 36.71], [1.85, 12.75, 35.84], [3.54, 10.07, 34.46], [0.25, 10.07, 33.43], [1.97, 12.75, 32.33], [3.64, 10.07, 31.21], [0.42, 10.12, 29.94], [-2.71, 4.76, 29.06], [3.79, 10.02, 27.84], [0.67, 9.89, 26.45], [-2.79, 4.86, 25.72], [-1.69, 12.75, 37.58], [0.1, 4.71, 36.71], [1.85, 7.39, 35.84], [-1.47, 12.75, 34.46], [0.25, 4.71, 33.43], [1.97, 7.39, 32.33], [-1.36, 12.75, 31.21], [0.46, 4.71, 30.04], [2.12, 7.39, 29.08], [-0.94, 12.74, 27.98], [0.41, 4.65, 26.75], [2.43, 7.04, 25.84]], "largest_force_eV_per_A": 0.141}, "run_times": ["structure search with the learned potential PET-MAD and D3 (156 atoms): 684 s on 16 vCPUs (AMD EPYC).", "r²SCAN+rVV10 potentials and edges of a bulk crystal in our DFT code (10 atoms): 12 s on 16 vCPUs (Intel Xeon).", "HSE06 band edges of a bulk crystal in our DFT code (10 atoms): 6 s on 16 vCPUs (AMD EPYC).", "r²SCAN+rVV10 relaxation of a slab in our DFT code, 5 runs (36 to 156 atoms): 36 to 726 s each on 16 vCPUs (AMD EPYC, Intel Xeon).", "r²SCAN+rVV10 single point of a slab in our DFT code, 5 runs (36 to 156 atoms): 23 to 402 s each on 16 vCPUs (AMD EPYC, Intel Xeon)."]}